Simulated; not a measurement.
{"formula": "Sr2Sn3O8", "space_group": "C2/m", "property": "infrared spectrum", "method": {"name": "r²SCAN, from the harmonic vibrations at Γ and the Born charges", "program": "dft", "known_error": "In our tests of r²SCAN on 200 measured infrared and Raman lines of 41 crystals, half of the frequencies were within 1.6% and nine in ten within 7%, soft ones worst, but no intensity was compared with a measurement."}, "notes": ["By symmetry, the optical modes are 10Ag + 8Bg, seen in Raman spectra alone; and 7Au + 11Bu, seen in infrared spectra alone.", "Only a few kinds of bond are examined in naming a mode's motion, so it may also stretch others.", "The lines are at their harmonic, transverse frequencies. Stability away from Γ wasn't calculated. Intensities are areas, averaged over directions and for a mole of the formula as it's written. A relative one has the largest as 100, and is null where symmetry forbids the line. Brackets give the direction of the field that is absorbed. Only the main shares of the kinetic energy are given.", "The values leave out spin–orbit coupling.", "The remaining notes are on the crystal's structure and ground state.", "The gap in r²SCAN is typically 20 to 30% too narrow, by our tests."], "caution": "Some of these results are doubtful; see the notes after them.", "structure": {"cell": {"a": 11.925, "b": 6.432, "c": 5.405, "beta": 110.43}, "sites": [["Sr", "4i", 0.2804, 0, 0.8384], ["Sn", "2a", 0, 0, 0], ["Sn", "4h", 0, 0.2609, 0.5], ["O", "4i", 0.0965, 0, 0.4083], ["O", "4i", 0.3932, 0, 0.5375], ["O", "8j", 0.1012, 0.2183, 0.8915]], "relaxed_in": "r²SCAN", "starting_structure": "a guess, made by putting other elements into a structure that a learned potential had relaxed, and scaling its cell"}, "values": {"infrared_active_lines": 18, "strongest_line_cm-1": 368, "its_intensity_km_per_mol": 1665, "total_intensity_km_per_mol": 7576, "highest_polar_longitudinal_frequency_cm-1": 643, "lines": [{"frequency_cm-1": 112, "symmetry": "Bg", "relative_intensity": null, "raman_active": true, "kinetic_energy": "Sn 59%, Sr 33%"}, {"frequency_cm-1": 123, "symmetry": "Au (∥ b)", "relative_intensity": 0, "raman_active": false, "kinetic_energy": "Sr 55%, Sn 39%"}, {"frequency_cm-1": 137, "symmetry": "Bu (⊥ b)", "relative_intensity": 1, "raman_active": false, "kinetic_energy": "Sn 82%"}, {"frequency_cm-1": 141, "symmetry": "Ag", "relative_intensity": null, "raman_active": true, "kinetic_energy": "Sr 97%"}, {"frequency_cm-1": 144, "symmetry": "Bu (⊥ b)", "relative_intensity": 3, "raman_active": false, "kinetic_energy": "Sr 70%, Sn 27%"}, {"frequency_cm-1": 145, "symmetry": "Ag", "relative_intensity": null, "raman_active": true, "kinetic_energy": "Sr 95%"}, {"frequency_cm-1": 155, "symmetry": "Bg", "relative_intensity": null, "raman_active": true, "kinetic_energy": "Sn 69%, Sr 23%"}, {"frequency_cm-1": 175, "symmetry": "Bu (⊥ b)", "relative_intensity": 22, "raman_active": false, "kinetic_energy": "Sr 64%, O 19%, Sn 17%"}, {"frequency_cm-1": 190, "symmetry": "Au (∥ b)", "relative_intensity": 6, "raman_active": false, "kinetic_energy": "Sn 76%, Sr 16%"}, {"frequency_cm-1": 191, "symmetry": "Bg", "relative_intensity": null, "raman_active": true, "kinetic_energy": "Sr 34%, O 33%, Sn 33%"}, {"frequency_cm-1": 225, "symmetry": "Ag", "relative_intensity": null, "raman_active": true, "kinetic_energy": "O 94%"}, {"frequency_cm-1": 247, "symmetry": "Bg", "relative_intensity": null, "raman_active": true, "kinetic_energy": "O 69%, Sn 21%"}, {"frequency_cm-1": 266, "symmetry": "Bu (⊥ b)", "relative_intensity": 10, "raman_active": false, "kinetic_energy": "Sn 59%, O 39%"}, {"frequency_cm-1": 281, "symmetry": "Ag", "relative_intensity": null, "raman_active": true, "kinetic_energy": "Sn 84%"}, {"frequency_cm-1": 290, "symmetry": "Au (∥ b)", "relative_intensity": 18, "raman_active": false, "kinetic_energy": "O 96%"}, {"frequency_cm-1": 299, "symmetry": "Bu (⊥ b)", "relative_intensity": 20, "raman_active": false, "kinetic_energy": "O 65%, Sn 33%"}, {"frequency_cm-1": 329, "symmetry": "Bg", "relative_intensity": null, "raman_active": true, "kinetic_energy": "O 95%", "motion": "stretches Sn–O"}, {"frequency_cm-1": 342, "symmetry": "Bu (⊥ b)", "relative_intensity": 21, "raman_active": false, "kinetic_energy": "O 71%, Sn 26%"}, {"frequency_cm-1": 357, "symmetry": "Ag", "relative_intensity": null, "raman_active": true, "kinetic_energy": "O 98%"}, {"frequency_cm-1": 365, "symmetry": "Bu (⊥ b)", "relative_intensity": 40, "raman_active": false, "kinetic_energy": "O 89%", "motion": "stretches Sn–O"}, {"frequency_cm-1": 368, "symmetry": "Au (∥ b)", "relative_intensity": 100, "raman_active": false, "kinetic_energy": "O 84%, Sn 16%", "motion": "stretches Sn–O"}, {"frequency_cm-1": 415, "symmetry": "Ag", "relative_intensity": null, "raman_active": true, "kinetic_energy": "O 100%", "motion": "stretches Sn–O"}, {"frequency_cm-1": 444, "symmetry": "Bg", "relative_intensity": null, "raman_active": true, "kinetic_energy": "O 97%", "motion": "stretches Sn–O"}, {"frequency_cm-1": 457, "symmetry": "Au (∥ b)", "relative_intensity": 33, "raman_active": false, "kinetic_energy": "O 95%", "motion": "stretches Sn–O"}, {"frequency_cm-1": 477, "symmetry": "Ag", "relative_intensity": null, "raman_active": true, "kinetic_energy": "O 96%", "motion": "stretches Sn–O"}, {"frequency_cm-1": 483, "symmetry": "Bu (⊥ b)", "relative_intensity": 87, "raman_active": false, "kinetic_energy": "O 82%, Sn 18%", "motion": "stretches Sn–O"}, {"frequency_cm-1": 494, "symmetry": "Bg", "relative_intensity": null, "raman_active": true, "kinetic_energy": "O 94%", "motion": "stretches Sn–O"}, {"frequency_cm-1": 517, "symmetry": "Bu (⊥ b)", "relative_intensity": 47, "raman_active": false, "kinetic_energy": "O 86%", "motion": "stretches Sn–O"}, {"frequency_cm-1": 526, "symmetry": "Au (∥ b)", "relative_intensity": 15, "raman_active": false, "kinetic_energy": "O 94%", "motion": "stretches Sn–O"}, {"frequency_cm-1": 543, "symmetry": "Bg", "relative_intensity": null, "raman_active": true, "kinetic_energy": "O 95%", "motion": "stretches Sn–O"}, {"frequency_cm-1": 544, "symmetry": "Bu (⊥ b)", "relative_intensity": 22, "raman_active": false, "kinetic_energy": "O 94%", "motion": "stretches Sn–O"}, {"frequency_cm-1": 546, "symmetry": "Ag", "relative_intensity": null, "raman_active": true, "kinetic_energy": "O 98%", "motion": "stretches Sn–O"}, {"frequency_cm-1": 571, "symmetry": "Au (∥ b)", "relative_intensity": 2, "raman_active": false, "kinetic_energy": "O 97%", "motion": "stretches Sn–O"}, {"frequency_cm-1": 601, "symmetry": "Bu (⊥ b)", "relative_intensity": 8, "raman_active": false, "kinetic_energy": "O 97%", "motion": "stretches Sn–O"}, {"frequency_cm-1": 614, "symmetry": "Ag", "relative_intensity": null, "raman_active": true, "kinetic_energy": "O 99%", "motion": "stretches Sn–O"}, {"frequency_cm-1": 619, "symmetry": "Ag", "relative_intensity": null, "raman_active": true, "kinetic_energy": "O 99%", "motion": "stretches Sn–O"}]}, "ground_state": {"method": "r²SCAN", "program": "dft", "energy_above_hull_meV_per_atom": 20, "magnetic_order": "none"}, "notes_on_the_results": {"notes": ["The second strongest line, at 483 cm⁻¹, is 87% as strong as the strongest, so a small error could make them change places.", "The Born charges, as means over directions and each element's atoms, are 2.51 for Sr, 3.68 for Sn and −2.01 for O. A line's dipole needn't follow from the mean Born charges, since their principal values run from 2.52 to 4.99 for Sn and from −2.45 to −1.31 for O."]}, "run_times": {"this_property": ["r²SCAN DFPT Γ-point phonons, permittivity and Born charges with their ground state (13 atoms, 48 k-points, further k-points of its own for the field's response): 25 s on 16 vCPUs (AMD EPYC)."]}}